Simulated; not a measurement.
{"formula": "Fr2AuSbCl6", "space_group": "Fm-3m", "property": "band gap", "method": {"name": "HSE06, without phonons or spin–orbit coupling, but for the values that name the coupling", "program": "dft", "known_error": "In our tests on 31 oxides and halides of Zn, Cd, Ga, In, Ge, Sn or Sb, HSE06's gap was nearly always narrower than the measured one, by 0.55 eV on average."}, "notes": ["HSE06's band edges were sought on its k-mesh, at points where the ground state's bands lie at or near their edges, and where its own levels pointed to a narrower gap. So a place that symmetry doesn't fix is usually taken from those bands, and is only rough.", "The change that spin–orbit coupling makes to the gap is from HSE06 made self-consistent with it.", "Coordinates of k are in the reciprocal axes of the conventional cell.", "The remaining notes are on the crystal's structure and ground state.", "Nearly all the compounds of Fr from which the hull is built are copies of like elements' compounds, so a missing competing phase is likelier than usual."], "values": {"band_gap_eV": 0.94, "gap_type": "indirect", "valence_top_at": "X", "conduction_bottom_at": "L", "least_direct_gap_eV": 2.29, "least_direct_gap_at": "near k = (0.8, 0.35, 0.29)", "band_gap_with_spin_orbit_eV": 0.84, "least_direct_gap_with_spin_orbit_eV": 2.18}, "structure": {"cell": {"a": 10.647}, "sites": [["Fr", "8c", 0.25, 0.25, 0.25], ["Au", "4a", 0, 0, 0], ["Sb", "4b", 0.5, 0.5, 0.5], ["Cl", "24e", 0.251, 0, 0]], "relaxed_in": "r²SCAN+rVV10", "starting_structure": "a guess, made by putting other elements into a known structure and scaling its cell"}, "ground_state": {"method": "r²SCAN+rVV10", "program": "dft", "energy_above_hull_meV_per_atom": 86, "band_gap_eV": 0.37, "band_gap_with_spin_orbit_eV": 0.27, "magnetic_order": "none"}, "run_times": {"this_property": ["HSE06 single point with band energies (10 atoms, 4×4×4 k-mesh, bands at 1 k-point): 16 s on 32 vCPUs (Intel Xeon).", "HSE06 single point with band energies (10 atoms, 16 k-points, bands at 2 k-points): 15 s on 16 vCPUs (Intel Xeon).", "HSE06+SOC single point with band energies (10 atoms, 16 k-points, bands at 2 k-points): 7.0 min on 32 vCPUs (Intel Xeon).", "Together these used 4.0 vCPU-hours."]}}